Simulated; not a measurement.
{"formula": "RaGaAlO4", "space_group": "P321", "property": "Bader charges", "method": {"name": "r²SCAN, with Bader's analysis of the density", "program": "our DFT code", "known_error": "In our tests on over 100 crystals, our DFT code's and VASP's mean charges of an element differed by 0.01 e in the median, and by about 0.3 e at most, in perchlorates, where our DFT code's match a calculation with all the electrons."}, "notes": ["Sites are numbered by element in the order of the structure's list, and are given only where an element's atoms differ by 0.05 e or more.", "A Bader charge is not an oxidation state: in a salt it's usually smaller, and in an alloy it also counts how the atoms share the space.", "Our own script averages the atoms' charges, and gives any maximum of the density on a bond between two like atoms of a non-metal or metalloid to those atoms.", "The values leave out spin–orbit coupling.", "The remaining notes are on the crystal's structure and ground state.", "Nearly all the compounds of Ra from which the hull is built are copies of like elements' compounds, so a missing competing phase is likelier than usual.", "The gap in r²SCAN is typically 20 to 30% too narrow, by our tests."], "values": {"mean_charges_e": {"Ra": 1.68, "Ga": 1.92, "Al": 2.56, "O": -1.54}, "charges_of_unlike_sites_e": {"O1": -1.56, "O2": -1.7, "O3": -1.37}, "mean_basin_volumes_Å3": {"Ra": 29.3, "Ga": 8.9, "Al": 3.5, "O": 17.2}}, "structure": {"cell": {"a": 5.321, "c": 9.117}, "sites": [["Ra", "2c", 0, 0, 0.2468], ["Ga", "2d", "1/3", "2/3", 0.4461], ["Al", "2d", "1/3", "2/3", 0.0531], ["O", "2d", "1/3", "2/3", 0.2452], ["O", "3e", 0.3683, 0, 0], ["O", "3f", 0.6632, 0, 0.5]], "relaxed_in": "r²SCAN", "starting_structure": "a guess, made by putting other elements into another crystal's structure, with its cell estimated from like compounds, by learned potentials and a fit to DFT's volumes"}, "ground_state": {"method": "r²SCAN", "program": "our DFT code", "energy_above_hull_meV_per_atom": 6, "magnetic_order": "none"}, "notes_on_the_results": {"notes": ["The remaining notes are on the crystal's structure and ground state.", "The crystal's relaxation began in space group C2 with 14 atoms in the primitive cell, and ended within 0.03 Å of the higher symmetry of space group P321."]}, "run_times": {"this_property": ["Our DFT code, r²SCAN single point with Bader charges (14 atoms, 180 k-points): 70 s on 4 vCPUs (Intel Xeon)."]}}